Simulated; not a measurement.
{"material": "C2/m BaBiO₃(10-1) on F-43m CdSe(110)", "family": "junctions of semiconductors and insulators", "design": {"substrate": "CdSe F-43m", "film": "BaBiO3", "fit": 1}, "method": "One abrupt interface between two stoichiometric slabs in vacuum, at 0 K, with the film strained to the substrate. Indices are on the axes of each space group's standard setting. Each crystal was relaxed beforehand in r²SCAN+rVV10 in VASP. The learned potential PET-MAD ranked its faces and endings, and with D3 chose the arrangement, and but for magnetic metals and some other magnets set the film's thinning and inner displacements and each slab's far face, which DFT holds as they are. r²SCAN+rVV10 in our DFT code (PAW, 480 eV, dipole correction) relaxed up to 6 Å on each side of the interface, and the same atoms of each slab alone, for up to three pairs of endings. The values are those of the pair with the highest work of separation less the cost of its two cuts, which is the potential's less what the bare slabs gain in DFT. Band edges are those of the unstrained bulk crystals in HSE06, plus any spin–orbit shift from r²SCAN in VASP, lined up by the atoms' potentials in each slab's middle, and followed to the interface along any field there.", "check_against_measurements": {"summary": "The valence offsets were compared with published measurements on 103 pairs, whatever face was measured, and the conduction offsets on 40, many of them derived from measured gaps. They were 0.91 and 0.93 eV off (root mean square). Half of the valence offsets were within 0.38 eV, but 19 missed by over 1 eV, and the worst by 3.9 eV. Sorted afterwards, those with a face that is said to be made neutral by a partly filled plane, or with a warning of a field, did no better than predicting no change, and those with a gap of over 6 eV were about 1.2 eV off. The work and the dipole are unchecked. About a fifth of the library was added after this comparison: most of its magnets, ordered alloys and semimetals, every crystal of over 24 atoms, and those with Pr, Nd or a noble gas.", "properties": {"valence offset": {"bar": "missed, with a mean error in a change of 0.92 eV, against a bar of 0.35 and 1.76 for predicting no change", "least_change_taken_as_resolved": "0.95 eV"}, "conduction offset": {"bar": "missed, with a mean error in a change of 0.70 eV, against a bar of 0.35 and 1.42 for predicting no change", "least_change_taken_as_resolved": "0.95 eV"}}}, "known_limit": "Our DFT code often warns that a k-mesh, which is shifted off Γ, lacks the crystal's symmetry. For 107 bulk crystals with that warning, the HSE06 gaps were within 0.1 eV of VASP's. Its effect on the slabs is untested.", "warnings": ["Spin–orbit coupling may close or invert BaBiO₃'s gap, which these edges don't allow for, so they may be out by a few tenths of an eV.", "Nothing tests how far the two crystals would react in time, or whether this interface could be grown. Other faces, endings or oxygen contents can give very different values."], "caution": "Some of these results are doubtful; see the notes after them.", "substrate": {"formula": "CdSe", "space_group": "F-43m", "lattice_lengths_A": [6.111, 6.111, 6.111], "face": "(110)", "cells_in_the_ending": 1, "outer_planes_before_relaxing": "CdSe, CdSe at 2.2 Å", "on_the_relaxed_bare_face": "each element's outermost atom lies at a depth of 0.0 Å for Se and 0.7 Å for Cd", "hse06_gap_eV": 1.39, "r2scan_rvv10_gap_without_spin_orbit_coupling_eV": 1.01, "spin_orbit_coupling_included": true, "bare_ionisation_energy_eV": 6.18, "bare_electron_affinity_eV": 4.79}, "film": {"formula": "BaBiO3", "space_group": "C2/m", "lattice_lengths_A": [10.615, 6.133, 6.196], "face": "(10-1)", "cells_in_the_ending": 1, "outer_planes_before_relaxing": "O₂, O at 1.2 Å, Ba₂Bi₂ at 1.6 Å, O at 2.1 Å (the cut goes through a plane of O₄, and leaves it partly filled, with O₂)", "on_the_relaxed_bare_face": "each element's outermost atom lies at a depth of 0.0 Å for O, 0.8 Å for Bi and 1.0 Å for Ba", "note": "The lattice lengths are the unstrained crystal's, and the bare levels the strained film's.", "hse06_gap_eV": 0.59, "r2scan_rvv10_gap_without_spin_orbit_coupling_eV": 0.24, "spin_orbit_coupling_included": true, "bare_ionisation_energy_eV": 5.19, "bare_electron_affinity_eV": 4.6}, "fit": "1 cell of BaBiO₃(10-1) on 2 of CdSe(110), with [010] along [001], in 52.8 Å² and 124 atoms; the film is strained by −0.2% and −0.4% in the plane and +0.3% along its normal", "values": {"valence_offset_eV": 0.65, "conduction_offset_eV": -0.15, "work_of_separation_J_per_m2": 0.8, "shortest_distance_across_A": 1.8, "interface_dipole_eV": -0.34, "alignment": "straddling (type I), with the lower conduction edge in BaBiO₃ and the higher valence edge in BaBiO₃"}, "standard_errors": {}, "definitions": {"valence_offset_eV": "The film's valence edge less the substrate's.", "conduction_offset_eV": "The film's conduction edge less the substrate's.", "work_of_separation_J_per_m2": "The energy to part the interface into two relaxed slabs, with the film still strained.", "shortest_distance_across_A": "The shortest distance between an atom of the substrate and one of the film.", "interface_dipole_eV": "How far joining raises the film's levels against the substrate's, from where a common vacuum level puts them."}, "search": ["the learned potential PET-MAD, with D3's dispersion, relaxed 32 placings of 2 pairs of endings, and has a work of separation of 0.85 J/m² for this one", "CdSe ends, before relaxing and in one cell of its face, in CdSe, CdSe at 2.2 Å", "BaBiO₃ ends, before relaxing and in one cell of its face, in O₂, O at 1.2 Å, Ba₂Bi₂ at 1.6 Å, O at 2.1 Å (the cut goes through a plane of O₄, and leaves it partly filled, with O₂)"], "other_endings": ["in the same DFT with BaBiO₃ ending in another arrangement of the same planes, which ranks 0.11 J/m² behind: valence offset +0.70 eV, conduction offset −0.11 eV, dipole −0.19 eV and work of separation 0.74 J/m², with a bare ionisation energy of 5.30 eV for BaBiO₃ and O–Se nearest across (its joined cell's furthest atom, of O, moved 1.14 Å)"], "bonding": "shortest distance across 1.80 Å (O–Se, the film's atom first); contacts within 1.17 times their covalent radii and 0.7 Å of both atoms' shortest: O–Se 1.9 per nm² at 1.80 Å, O–Cd 3.8 per nm² at 2.15 Å, Ba–Se 3.8 per nm² at 3.61–3.86 Å", "structure": {"cell_A": [[0.0, 6.111, 0.0], [-8.642, 0.0, 0.0], [0.0, 0.0, 60.48]], "symbols": "Cd Se Cd Se Cd Se Cd Se Cd Se Cd Se Cd Se Cd Se Cd Se Cd Se Cd Se Cd Se Cd Se Cd Se Cd Se Cd Se Cd Se Cd Se Cd Se Cd Se Cd Se Cd Se O O O Ba Bi Bi Ba O O O O O O Ba Bi Bi Ba O O O O O O Ba Bi Bi Ba O O O O O O Ba Bi Bi Ba O O O O O O Ba Bi Bi Ba O O O O O O Ba Bi Bi Ba O O O O O O Ba Bi Bi Ba O O O O O O Ba Bi Bi Ba O O O", "substrate_atoms": 44, "positions_from_the_learned_potential_A": [[-4.32, 0.48, 7.28], [-2.15, 1.69, 6.54], [-2.16, 3.07, 8.77], [-4.32, 4.6, 8.94], [-4.32, 0.04, 11.09], [-2.16, 1.57, 11.01], [-2.16, 3.06, 13.2], [-4.32, 4.58, 13.2], [-4.32, 0.0, 15.36], [-2.16, 1.53, 15.36], [-2.16, 3.06, 17.52], [-4.32, 4.58, 17.52], [-4.32, 0.0, 19.68], [-2.16, 1.53, 19.68], [-2.16, 3.06, 21.84], [-4.32, 4.58, 21.84], [-4.33, 6.08, 24.02], [-2.19, 1.53, 24.01], [-2.19, 3.1, 26.15], [-4.36, 4.58, 26.2], [-4.46, 6.1, 28.31], [-2.04, 1.36, 28.17], [-8.64, 0.48, 7.28], [-6.48, 1.69, 6.54], [-6.48, 3.07, 8.77], [-8.64, 4.6, 8.94], [-8.64, 0.04, 11.09], [-6.48, 1.57, 11.01], [-6.48, 3.06, 13.2], [0.0, 4.58, 13.2], [0.0, 0.0, 15.36], [-6.48, 1.53, 15.36], [-6.48, 3.06, 17.52], [0.0, 4.58, 17.52], [0.0, 0.0, 19.68], [-6.48, 1.53, 19.68], [-6.48, 3.06, 21.84], [0.0, 4.58, 21.84], [-0.0, 0.05, 23.95], [-6.47, 1.53, 24.0], [-6.52, 3.01, 26.19], [-0.02, 4.57, 26.05], [-8.29, 5.95, 28.22], [-6.45, 1.75, 28.46], [-2.08, 5.33, 53.9], [-6.49, 1.46, 53.94], [-4.35, 3.26, 52.97], [-8.62, 0.25, 52.87], [-2.12, 3.47, 53.08], [-6.42, 3.1, 52.75], [-4.25, 0.26, 52.99], [-8.51, 3.26, 52.65], [-6.3, 2.05, 50.97], [-6.34, 5.03, 51.92], [-2.36, 1.35, 51.32], [-2.23, 4.34, 51.12], [-0.02, 0.01, 50.17], [-4.13, 3.04, 49.82], [-6.46, 0.04, 49.79], [-2.1, 6.08, 49.82], [-0.03, 3.05, 49.8], [-4.18, 6.0, 49.44], [-1.82, 4.63, 48.3], [-1.81, 1.46, 48.33], [-6.81, 4.48, 48.2], [-6.82, 1.54, 48.17], [-4.42, 3.06, 47.15], [-8.64, 6.1, 46.73], [-2.16, 3.03, 46.7], [-6.48, 3.03, 46.7], [-4.33, 6.07, 46.66], [-8.55, 2.97, 46.24], [-6.16, 1.57, 45.2], [-6.15, 4.52, 45.22], [-2.51, 1.43, 45.09], [-2.52, 4.6, 45.07], [-0.11, 0.01, 44.04], [-4.33, 3.04, 43.63], [-6.5, 6.08, 43.59], [-2.18, 6.08, 43.59], [-0.03, 3.02, 43.55], [-4.25, 6.03, 43.13], [-1.86, 4.63, 42.09], [-1.85, 1.46, 42.12], [-6.85, 4.48, 41.99], [-6.86, 1.54, 41.96], [-4.45, 3.06, 40.94], [-0.03, 6.1, 40.52], [-2.2, 3.03, 40.48], [-6.52, 3.03, 40.48], [-4.37, 6.07, 40.45], [-8.59, 2.97, 40.03], [-6.2, 1.57, 38.98], [-6.19, 4.52, 39.01], [-2.54, 1.43, 38.88], [-2.56, 4.6, 38.85], [-0.15, 0.01, 37.83], [-4.37, 3.04, 37.41], [-6.54, 6.08, 37.38], [-2.22, 6.08, 37.38], [-0.06, 3.02, 37.34], [-4.29, 6.03, 36.92], [-1.89, 4.63, 35.88], [-1.88, 1.46, 35.9], [-6.88, 4.48, 35.77], [-6.9, 1.54, 35.75], [-4.5, 3.16, 34.71], [-0.06, 6.1, 34.36], [-2.26, 3.02, 34.27], [-6.57, 3.04, 34.28], [-4.44, 6.07, 34.24], [-8.64, 3.08, 33.9], [-6.19, 1.65, 32.81], [-6.3, 4.59, 32.75], [-2.79, 1.31, 32.62], [-2.47, 4.42, 32.5], [-0.09, 0.34, 31.8], [-4.43, 2.99, 31.15], [-6.66, 6.01, 31.15], [-2.21, 6.04, 31.14], [-0.14, 2.97, 31.24], [-4.38, 5.55, 30.4], [-2.22, 2.28, 29.71], [-7.56, 4.65, 29.78]], "relaxed_positions_A": [[-4.32, 0.48, 7.28], [-2.15, 1.69, 6.54], [-2.16, 3.07, 8.77], [-4.32, 4.6, 8.94], [-4.32, 0.04, 11.09], [-2.16, 1.57, 11.01], [-2.16, 3.06, 13.2], [-4.32, 4.58, 13.2], [-4.32, 0.0, 15.36], [-2.16, 1.53, 15.36], [-2.16, 3.06, 17.52], [-4.32, 4.58, 17.52], [-4.32, 0.0, 19.68], [-2.16, 1.53, 19.68], [-2.16, 3.06, 21.84], [-4.32, 4.58, 21.84], [-4.32, 6.09, 24.02], [-2.19, 1.54, 24.01], [-2.18, 3.1, 26.16], [-4.35, 4.57, 26.19], [-4.47, 6.09, 28.33], [-2.04, 1.34, 28.17], [-8.64, 0.48, 7.28], [-6.48, 1.69, 6.54], [-6.48, 3.07, 8.77], [-8.64, 4.6, 8.94], [-8.64, 0.04, 11.09], [-6.48, 1.57, 11.01], [-6.48, 3.06, 13.2], [0.0, 4.58, 13.2], [0.0, 0.0, 15.36], [-6.48, 1.53, 15.36], [-6.48, 3.06, 17.52], [0.0, 4.58, 17.52], [0.0, 0.0, 19.68], [-6.48, 1.53, 19.68], [-6.48, 3.06, 21.84], [0.0, 4.58, 21.84], [-0.0, 0.06, 23.95], [-6.46, 1.53, 23.99], [-6.51, 3.02, 26.17], [-0.01, 4.58, 26.04], [-8.27, 5.93, 28.24], [-6.44, 1.75, 28.43], [-2.09, 5.33, 53.91], [-6.51, 1.46, 53.94], [-4.36, 3.26, 52.98], [-8.63, 0.24, 52.88], [-2.13, 3.46, 53.09], [-6.43, 3.1, 52.75], [-4.26, 0.26, 52.99], [-8.52, 3.26, 52.65], [-6.32, 2.05, 50.97], [-6.36, 5.02, 51.92], [-2.38, 1.35, 51.33], [-2.24, 4.34, 51.12], [-0.03, 0.01, 50.17], [-4.14, 3.03, 49.82], [-6.47, 0.04, 49.79], [-2.11, 6.08, 49.82], [-0.04, 3.05, 49.8], [-4.19, 6.0, 49.44], [-1.83, 4.62, 48.3], [-1.82, 1.46, 48.33], [-6.82, 4.48, 48.2], [-6.84, 1.54, 48.18], [-4.43, 3.06, 47.15], [-8.65, 6.1, 46.74], [-2.18, 3.03, 46.7], [-6.5, 3.03, 46.7], [-4.34, 6.07, 46.66], [-8.56, 2.97, 46.24], [-6.17, 1.57, 45.2], [-6.16, 4.52, 45.23], [-2.52, 1.43, 45.1], [-2.53, 4.59, 45.07], [-0.13, 0.01, 44.05], [-4.35, 3.04, 43.63], [-6.52, 6.08, 43.59], [-2.19, 6.08, 43.59], [-0.04, 3.02, 43.56], [-4.26, 6.02, 43.14], [-1.87, 4.62, 42.09], [-1.86, 1.46, 42.12], [-6.86, 4.48, 41.99], [-6.87, 1.54, 41.96], [-4.47, 3.06, 40.94], [-0.04, 6.1, 40.52], [-2.21, 3.03, 40.49], [-6.53, 3.03, 40.49], [-4.38, 6.07, 40.45], [-8.6, 2.97, 40.03], [-6.21, 1.57, 38.98], [-6.2, 4.52, 39.01], [-2.55, 1.43, 38.88], [-2.57, 4.59, 38.86], [-0.16, 0.01, 37.83], [-4.38, 3.04, 37.42], [-6.55, 6.08, 37.38], [-2.23, 6.08, 37.38], [-0.08, 3.02, 37.34], [-4.3, 6.02, 36.92], [-1.91, 4.62, 35.88], [-1.9, 1.46, 35.91], [-6.89, 4.48, 35.78], [-6.91, 1.54, 35.75], [-4.5, 3.19, 34.72], [-0.07, 6.09, 34.36], [-2.27, 3.02, 34.27], [-6.57, 3.04, 34.28], [-4.45, 6.06, 34.25], [-8.65, 3.09, 33.89], [-6.18, 1.65, 32.81], [-6.3, 4.61, 32.74], [-2.8, 1.32, 32.61], [-2.48, 4.44, 32.51], [-0.1, 0.32, 31.81], [-4.44, 3.0, 31.16], [-6.66, 6.03, 31.16], [-2.21, 6.05, 31.14], [-0.13, 2.98, 31.25], [-4.39, 5.53, 30.41], [-2.21, 2.24, 29.72], [-7.53, 4.64, 29.79]], "largest_force_eV_per_A": 0.039}, "notes_on_the_results": {"warnings": ["BaBiO₃'s bare levels, and so the dipole, are those of its partly filled plane, and may be far from a real surface's. So may the line-up, where the crystals hardly bond."]}, "run_times": ["structure search with the learned potential PET-MAD and D3 (124 atoms): 378 s on 16 vCPUs (AMD EPYC).", "r²SCAN+rVV10 potentials and edges of a bulk crystal in our DFT code, 2 runs (2 to 10 atoms): 6 s each on 16 vCPUs (Intel Xeon).", "HSE06 band edges of a bulk crystal in our DFT code, 2 runs (2 to 10 atoms): 11 to 16 s each on 16 vCPUs (AMD EPYC, Intel Xeon).", "r²SCAN+rVV10 relaxation of a slab in our DFT code, 5 runs (44 to 124 atoms): 42 to 410 s each on 16 vCPUs (AMD EPYC).", "r²SCAN+rVV10 single point of a slab in our DFT code, 5 runs (44 to 124 atoms): 46 to 382 s each on 16 vCPUs (AMD EPYC, Intel Xeon)."]}